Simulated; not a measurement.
{"formula": "Ca3Rh2(SeO3)6", "space_group": "R-3c", "property": "orbital make-up of the electronic states", "method": {"name": "r²SCAN, with Löwdin's projections of the states", "program": "our DFT code", "known_error": "In our tests on 61 crystals, our DFT code and VASP agreed within 0.05 eV on a centre and 1 point on a share nine times in ten, but another choice of orbitals often changes a share by 10 to 60% of itself, and typically moves a centre by 0.1 eV, or by 0.3 for an early metal's d and 0.7 for a metal's p."}, "notes": ["Our DFT code projects the states on free atoms' orbitals, made orthogonal by Löwdin's method, and our own script averages over energy, so counts and shares are approximate.", "A shell's centre is the mean energy of the middle 80% of its filled states, over all its element's atoms, and its marks are the means around their 10% and 90% points. Its count includes its share of the bonds, so a formally empty shell has one too.", "What a shell has below the lowest energy that is counted, as in the 2s bands of N, O and F, is left out, so its count can be short.", "Energies are from the valence-band top, and states are counted down to −12 eV. A shell may have gaps between its marks, so its centre is a mean and needn't be a level. Weight in a distant band can pull a mark far out, and the centre too.", "The shares of the highest filled and the lowest empty state are means over any states that are degenerate with them. Those within 0.3 eV can differ, since a flatter band nearby can outweigh that state.", "The rest of the states lies in shells that aren't named, such as most elements' outer s, or in no orbital, as between the atoms. Most metals' empty p shells aren't projected on, so their neighbours' counts and shares take in part of that weight.", "The empty d shell of Ca is projected on for the shares, and not for the counts.", "The d shell of Ca is wide enough to take in part of the neighbours' states, so its weight in the filled states can be too high.", "These states are calculated without spin–orbit coupling, which would split Se 4p.", "The remaining notes are on the crystal's structure and ground state.", "In our tests on compounds of Rh, Ir, Pd, Pt or Au with oxygen or a halogen, the gap in r²SCAN was typically 30 to 50% narrower than HSE06's, which may itself be too wide."], "values": {"filled_shells": {"Rh 4d": {"electrons_per_atom": 7.3, "centre_eV": -2.05, "lower_mark_eV": -6.3, "upper_mark_eV": -0.1}, "Se 4p": {"electrons_per_atom": 2.1, "centre_eV": -5.77, "lower_mark_eV": -7.5, "upper_mark_eV": -2.1}, "O 2p": {"electrons_per_atom": 4.9, "centre_eV": -3.79, "lower_mark_eV": -7.1, "upper_mark_eV": -1.6}}, "shares_within_0.3_eV_of_the_valence_band_top_percent": {"Rh 4d": 59, "O 2p": 33, "Se 4p": 3, "Ca 3d": 1, "the rest": 4}, "shares_within_0.3_eV_of_the_conduction_band_bottom_percent": {"Rh 4d": 50, "O 2p": 27, "Se 4p": 12, "Ca 3d": 1, "the rest": 10}, "shares_of_the_highest_filled_state_percent": {"Rh 4d": 56, "O 2p": 36, "Se 4p": 4, "Ca 3d": 1, "the rest": 4}, "shares_of_the_lowest_empty_state_percent": {"Rh 4d": 50, "O 2p": 25, "Se 4p": 13, "Ca 3d": 1, "the rest": 11}}, "structure": {"cell": {"a": 8.489, "c": 39.378}, "sites": [["Ca", "18e", 0.4076, 0, 0.25], ["Rh", "6a", 0, 0, 0.25], ["Rh", "6b", 0, 0, 0], ["Se", "36f", 0.0119, 0.2984, 0.8035], ["O", "36f", 0.0608, 0.2298, 0.3913], ["O", "36f", 0.0661, 0.211, 0.032], ["O", "36f", 0.0948, 0.2207, 0.2183]], "relaxed_in": "r²SCAN", "starting_structure": "a guess, made by putting other elements into another crystal's structure, and relaxing or resizing it with learned potentials"}, "ground_state": {"method": "r²SCAN", "program": "our DFT code", "energy_above_hull_meV_per_atom": 0, "magnetic_order": "none"}, "run_times": {"this_property": ["Our DFT code, r²SCAN single point with density of states, 2 runs (58 atoms, 4×4×4 k-mesh, 8×8×8 k-mesh for the density of states): 1.7 to 6.0 min each on 16 vCPUs.", "Of these, the runs added for the analysis of the shells (methods run: r²SCAN) used 27 vCPU-minutes.", "Of these, the runs added for the analysis of the band edges (methods run: r²SCAN) used 95 vCPU-minutes.", "A calculation may also rest on runs that weren't added for it."]}}